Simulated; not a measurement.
{"reaction": "MoO2I2 + SiH2Cl2 → MoO(SiH2ClO)ClI2", "what": "Addition in the gas: the Si–Cl bond of SiH2Cl2 adds across Mo=O, with Cl going to Mo.", "about": "One reaction of two uncharged molecules in the gas. The first is a precursor for atomic layer or chemical vapour deposition, a fragment of one or the product of its earlier exchanges, and the other a co-reactant, etchant, by-product or radical that it may meet. Such reactions run where doses overlap, and are only analogues of those on a surface. The reaction was listed by rule, so the same pair may react faster in another way, and its molecules may never have been made. Each is taken as a monomer, though some, such as BH3 and many of Al's, dimerise. Formulas show which atoms are joined, and no multiple bonds.", "method": {"program": "PySCF 2.15.1, in Gaussian basis sets with density fitting. Elements beyond Kr have scalar-relativistic core potentials, and lighter ones no relativity.", "search": "The learned potential OrbMol-v2 searched each molecule's shapes, conformers and spins. It sought the path from random guesses with the bonds half made, and by drawing the free molecules together, and followed each saddle down on both sides. Isomers of one complex are taken to interconvert freely.", "structures": "The lowest few forms of each molecule and the lowest path's saddles were relaxed in ωB97X-D3(BJ), in def2-TZVP with def2-SVP on C and H. So were that path's intermediates, and the reactants' complex and the deepest one where the potential binds them by over 34 kJ/mol, in one whole spin. That functional also gave the harmonic vibrations (by finite differences), the dipoles, the Mayer bond orders and the Hirshfeld charges, whose free atoms are spherical, spin-restricted Hartree–Fock ones.", "energies": "Single points on those structures in def2-TZVPD, with no counterpoise correction. ωB97M-V is the main method, and each molecule has the spin that is lowest in it. Open shells are unrestricted, and so is a singlet saddle, pair's complex or molecule with a partly filled d shell, where ωB97X-D3(BJ) finds that lower. Those states were tested for stability only in that functional, from which the others start. The d⁰ molecules of Cr, Ru and Os were tested too, unless a doubt says otherwise, but are taken as open shells only where all four functionals prefer that by 8 kJ/mol or more, since exact exchange favours it. Other singlet molecules are restricted and untested. r²SCAN has no exact exchange, and usually puts barriers too low. Spin–orbit coupling is left out, but for the levels of free O, OH and halogen atoms, which are from separate first-order PBE0 runs in our DFT code.", "CCSD(T)": "On restricted Hartree–Fock orbitals with a frozen core, in def2-TZVPP, plus MP2's change on going to def2-QZVPP. It isn't extrapolated to a complete basis. Transition metals' outer s and p shells, and the d shells of Ga to Br and In to I, are correlated in these valence bases with no counterpoise correction, which overbinds their saddles and complexes (by up to 26 kJ/mol, or 39%, in a few tests in MP2).", "thermal_terms": "Ideal gases at 1 bar, of rigid rotors with unscaled harmonic vibrations, each in one conformer. The entropy of modes under about 100 cm⁻¹ is damped by Grimme's formula. All the methods share these terms.", "rates": "Transition-state theory from the free reactants over each saddle, with Eckart's tunnelling. That is in series with their meeting, as hard spheres 5 Å across, and with the products' parting, by detailed balance with such a meeting (or for a single product, with its falling apart at kT/h). They're forward rates, in the limit of high pressure, with any complex in a steady state. An error of 10 kJ/mol changes one eightfold at 300 °C. The shared entropies' error can be tenfold too, and isn't in the spread."}, "known_errors": ["Against measurements on small molecules, ωB97M-V missed three of our five marks. Its reaction enthalpies are off by 7 kJ/mol on average (8%) in 27 cases with no transition metal, which passed, and by 20 (24%) in 14 with one, which missed. Its 16 rates of abstraction are off threefold on average, which passed. Its 12 other rates are off twentyfold, and their changes between like cases by 106%, which missed. The worst are its only two of transition metals: Ti(NMe2)4 with NH3 is ten million times too slow, for no known reason, and Fe(CO)4 with H2, which changes spin, 20,000 times too fast. Its 20 activation energies are off by 7 kJ/mol (42%), which missed. In that order CCSD(T), which lacks that Ti case, is off by 6%, 16%, elevenfold, eightfold and 21%. Four more cases have no calculated rate. Nearly all the rates are of silanes and germanes, and none is of Mo, W, Ru, Rh or Ir, nor of an exchange between centres, a silylation, an addition to an oxo or a transfer of O.", "In 47 random cases with a rate, most of them small, a separate search from other random starts gave one over ten times higher in 1 (2%), by 300,000 times, and over ten times lower in 2.", "DFT refines only the potential's lowest saddle for a stage, unless that fails. "], "molecules": {"MoO2I2": {"spin": "singlet", "charges_e": ["Mo +0.75"], "dipole_D": 1.74, "symmetry_number": 2}, "SiH2Cl2": {"spin": "singlet", "reacting_bonds": ["Si–Cl 2.04 Å, order 1.18"], "charges_e": ["Si +0.35"], "dipole_D": 1.23, "symmetry_number": 2}, "MoO(SiH2ClO)ClI2": {"search": "This form is from a further search, which started from a like molecule's form. It's 3 kJ/mol under the first search's in ωB97M-V, from which the path was sought.", "spin": "singlet", "reacting_bonds": ["Mo–Cl 2.28 Å, order 1.09", "Si–O 1.66 Å, order 0.99"], "charges_e": ["Mo +0.77", "Si +0.40"], "dipole_D": 2.94, "symmetry_number": 1}}, "the_parted_bond_in_the_product": "Si–Cl 4.91 Å, order 0.00", "reaction_enthalpy_at_298_K_kJ_mol": {"ωB97M-V": -18.2, "PW6B95-D3(BJ)": -29.9, "PBE0-D3(BJ)": -24.6, "r²SCAN-D4": -24.3, "CCSD(T)": -9.6, "range": "20.3 kJ/mol, 95% of their mean size", "signs": "agree"}, "of_which_zero_point_kJ_mol": 3.5, "reaction_entropy_at_298_K_J_mol_K": -165.2, "ωB97M-V_reaction_free_energy_at_1_bar_kJ_mol": {"100 °C": 44.6, "200 °C": 62.6, "300 °C": 80.6, "400 °C": 98.5}, "paths": [{"whole_spin": "singlet", "tries": 192, "path": "The lowest found. A lower one may exist.", "stages": [{"saddle_between": "the reactants' complex and the product, by descents in DFT", "imaginary_mode_cm-1": "149i", "enthalpy_over_the_free_reactants_at_298_K_kJ_mol": {"ωB97M-V": 75.4, "PW6B95-D3(BJ)": 59.0, "PBE0-D3(BJ)": 61.9, "r²SCAN-D4": 63.7, "CCSD(T)": 78.0, "range": "19.0 kJ/mol, 28% of their mean size", "signs": "agree"}, "of_which_zero_point_kJ_mol": 3.5, "entropy_at_298_K_J_mol_K": -182.6, "parting": ["Si–Cl 2.35 Å, order 0.58"], "forming": ["Mo–Cl 2.46 Å, order 0.68", "Si–O 1.82 Å, order 0.68"], "charge_on_the_first_reactants_atoms_e": 0.04, "structure_Å": "Mo 0.00 0.00 0.00; I -0.53 -2.10 -1.39; I -0.37 -1.24 2.28; O -0.62 1.25 -1.10; O 1.63 0.16 -0.02; Cl -2.30 4.38 0.37; Si -1.69 2.67 -0.70; H -1.08 3.41 -1.82; H -2.97 1.97 -0.92; Cl -0.98 1.80 1.36"}]}], "rates": {"°C": [100, 200, 300, 400], "log10_rate_constant_cm3_per_molecule_and_s": {"ωB97M-V": [-26.6, -24.3, -22.7, -21.6], "PW6B95-D3(BJ)": [-24.3, -22.4, -21.2, -20.3], "PBE0-D3(BJ)": [-24.7, -22.8, -21.5, -20.5], "r²SCAN-D4": [-25.0, -23.0, -21.6, -20.7], "CCSD(T)": [-27.0, -24.5, -22.9, -21.8], "range": [2.7, 2.1, 1.7, 1.5]}, "ωB97M-V_log10_chance_per_collision": [-17.0, -14.7, -13.2, -12.1], "ωB97M-V_limited_at_300_°C_by": "a saddle", "ωB97M-V_tunnelling_factor_at_the_highest_saddle": [1.0, 1.0, 1.0, 1.0]}, "doubts": ["A single product has to lose its energy in collisions, so at a reactor's low pressure the rate can be far lower, or the product may fall apart in another way."], "run_times": ["search over shapes, conformers and spins, with the learned potential OrbMol-v2, 3 runs (5 to 10 atoms): 13 to 41 s each on 4 vCPUs (AMD EPYC, Intel Xeon).", "ωB97X-D3(BJ) relaxations and vibrations, and single points in four functionals, in PySCF (5 atoms): 438 s on 8 vCPUs (AMD EPYC).", "ωB97X-D3(BJ) relaxations and vibrations, and single points in four functionals, in PySCF (5 atoms): 66 s on 4 vCPUs (AMD EPYC).", "ωB97X-D3(BJ) relaxations and vibrations, and single points in four functionals, in PySCF, 2 runs (10 atoms): 1,477 to 1,843 s each on 16 vCPUs (AMD EPYC).", "search for a reaction's path, with the learned potential OrbMol-v2, 2 runs (10 atoms): 257 to 360 s each on 16 vCPUs (AMD EPYC).", "ωB97X-D3(BJ) saddle search and vibrations, and single points in four functionals, in PySCF (10 atoms): 3,067 s on 16 vCPUs (Intel Xeon).", "CCSD(T) in a triple-zeta basis, and MP2 in that and a quadruple-zeta one, in PySCF, 2 runs (10 atoms): 5,645 to 7,759 s each on 32 vCPUs (AMD EPYC, Intel Xeon).", "CCSD(T) in a triple-zeta basis, and MP2 in that and a quadruple-zeta one, in PySCF (5 atoms): 1,362 s on 8 vCPUs (AMD EPYC).", "CCSD(T) in a triple-zeta basis, and MP2 in that and a quadruple-zeta one, in PySCF (5 atoms): 63 s on 4 vCPUs (AMD EPYC)."]}